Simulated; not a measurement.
{"formula": "La2CuIn", "space_group": "P4/mmm", "property": "magnetic ground state among collinear orders", "method": {"name": "r²SCAN", "program": "dft", "known_error": "On metals with no moment on V to Ni or in an f shell in our tests, it told rightly whether a magnet has a net moment or is an antiferromagnet in 4 of 7, gave moments to 7 of 18 that have no magnetic order, and made weak magnets' moments several times too large. Its competing phases and elements may have used any of our builds. Put on one zero, their energies agreed within 0.13 meV per atom in nine of ten, but about one magnetic run in fifty ended in another state."}, "notes": ["The moments are spins alone, and a site's is that within a sphere whose radius is about 0.4 of its atom's shortest bond.", "The polarisation is averaged over about 0.1 eV."], "caution": "Some of these results are doubtful; see the notes after them.", "values": {"magnetic_order": "ferromagnetic", "kind_of_order_is_decided_in_this_method": false, "net_moment_μB_per_formula_unit": 0.51, "magnetisation_T": 0.054, "site_moments_μB": {"La": 0.1, "Cu": 0.04}, "spin_polarisation_at_fermi_level_percent": 15, "list_of_orders": [{"order": "parallel spins", "energy_meV_per_magnetic_atom": 0}, {"order": "no moments", "energy_meV_per_magnetic_atom": 7.5}]}, "structure": {"cell": {"a": 3.719, "c": 7.953}, "sites": [["La", "2g", 0, 0, 0.2225], ["Cu", "1c", 0.5, 0.5, 0], ["In", "1d", 0.5, 0.5, 0.5]], "relaxed_in": "r²SCAN", "starting_structure": "a guess, made by putting other elements into a structure that a learned potential had relaxed, and scaling its cell"}, "ground_state": {"method": "r²SCAN", "program": "dft", "energy_above_hull_meV_per_atom": 65}, "notes_on_the_results": {"notes": ["By their coarse meshes of k-points, the list's energies can be several meV off.", "The magnetic order is undecided, since a rougher run with opposed spins, which are slight within the atomic spheres, ended near or below parallel spins and wasn't followed up. The values are for the lowest of the other states. DFT often gives a metal weak moments that the real one lacks, so this one's may not be real.", "No state is clearly lower than this one, of those found from seven collinear starts. The list's distances and energies, per La, are from rougher runs with fewer k-points, on the structure relaxed from parallel spins. With the two compared states relaxed and with the full k-points, the best other state lies 5.3 meV per La higher. One rougher run, whose opposed spins are slight within the atomic spheres, ended 0.6 meV per La above parallel spins, and isn't counted among the other states. So parallel spins may lead by less or not at all."]}}